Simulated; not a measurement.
{"material": "R-3m KLuS₂(0001) on R3m InSe(0001)", "family": "junctions of semiconductors and insulators", "design": {"substrate": "InSe R3m", "film": "KLuS2", "fit": 1}, "method": "One abrupt interface between two stoichiometric slabs in vacuum, at 0 K, with the film strained to the substrate. Each crystal was relaxed beforehand in r²SCAN+rVV10 in VASP. The learned potential PET-MAD ranked its faces and endings, and with D3 chose the arrangement, and but for a ferromagnet set the film's thinning and inner displacements and each slab's far face, which DFT holds as they are. r²SCAN+rVV10 in our DFT code (PAW, 480 eV, dipole correction) relaxed up to 6 Å on each side of the interface, and the same atoms of each slab alone, for up to three pairs of endings. The values are those of the pair with the highest work of separation less what its two cuts cost in the potential. Band edges are those of the unstrained bulk crystals in HSE06, plus any spin–orbit shift from r²SCAN in VASP, lined up by the atoms' potentials in each slab's middle, and followed to the interface along any field there.", "check_against_measurements": {"summary": "The valence offsets were compared with published measurements on 103 pairs, whatever face was measured, and the conduction offsets on 40, many of them derived from measured gaps. They were 0.91 and 0.93 eV off (root mean square). Half of the valence offsets were within 0.38 eV, but 19 missed by over 1 eV, and the worst by 3.9 eV. Sorted afterwards, those with a face that is said to be made neutral by a partly filled plane, or with a warning of a field, did no better than predicting no change, and those with a gap of over 6 eV were about 1.2 eV off. The work and the dipole are unchecked. About a fifth of the library was added after this comparison: most of its magnets, ordered alloys and semimetals, every crystal of over 24 atoms, and those with Pr, Nd or a noble gas.", "properties": {"valence offset": {"bar": "missed, with a mean error in a change of 0.92 eV, against a bar of 0.35 and 1.76 for predicting no change", "least_change_taken_as_resolved": "0.95 eV"}, "conduction offset": {"bar": "missed, with a mean error in a change of 0.70 eV, against a bar of 0.35 and 1.42 for predicting no change", "least_change_taken_as_resolved": "0.95 eV"}}}, "known_limit": "Where our DFT code holds a lanthanide's 4f shell in the core, it uses pslibrary's PAW files with an added f projector. That projector was set by agreement with VASP, so a repeat in VASP isn't wholly independent. Our DFT code often warns that a k-mesh, which is shifted off Γ, lacks the crystal's symmetry. For 107 bulk crystals with that warning, the HSE06 gaps were within 0.1 eV of VASP's. Its effect on the slabs is untested.", "warnings": ["KLuS₂'s bare levels, and so the dipole, are those of its partly filled plane, and may be far from a real surface's.", "The 4f electrons of Lu are held in the core, as for a trivalent atom.", "Nothing tests whether the two crystals would react, or whether this interface could be grown. Other faces, endings or oxygen contents can give very different values."], "caution": "Some of these results are doubtful; see the notes after them.", "substrate": {"formula": "InSe", "space_group": "R3m", "lattice_lengths_A": [4.022, 4.022, 25.297], "face": "(0001)", "cells_in_the_ending": 1, "outer_planes_before_relaxing": "Se, In at 1.3 Å", "hse06_gap_eV": 1.12, "spin_orbit_coupling_included": true, "bare_ionisation_energy_eV": 5.68, "bare_electron_affinity_eV": 4.55}, "film": {"formula": "KLuS2", "space_group": "R-3m", "lattice_lengths_A": [3.928, 3.928, 21.756], "face": "(0001)", "cells_in_the_ending": 2, "outer_planes_before_relaxing": "K, S₂ at 2.2 Å", "hse06_gap_eV": 3.28, "spin_orbit_coupling_included": true, "bare_ionisation_energy_eV": 2.36, "bare_electron_affinity_eV": -0.92}, "fit": "2 cells of KLuS₂(0001) on 2 of InSe(0001), with [11-20] along [1-210], in 28.0 Å² and 48 atoms; the film is strained by +2.4% and +2.4% in the plane and −1.6% along its normal", "values": {"valence_offset_eV": 1.33, "conduction_offset_eV": 3.49, "work_of_separation_J_per_m2": 0.24, "shortest_distance_across_A": 3.5, "interface_dipole_eV": -1.99, "alignment": "a broken gap (type III), with the lower conduction edge in InSe and the higher valence edge in KLuS₂"}, "standard_errors": {"valence_offset_eV": 0.2, "conduction_offset_eV": 0.2}, "definitions": {"valence_offset_eV": "The film's valence edge less the substrate's.", "conduction_offset_eV": "The film's conduction edge less the substrate's.", "work_of_separation_J_per_m2": "The energy to part the interface into two relaxed slabs, with the film still strained.", "shortest_distance_across_A": "The shortest distance between an atom of the substrate and one of the film.", "interface_dipole_eV": "How far joining raises the film's levels against the substrate's, from where a common vacuum level puts them.", "standard_errors": "Rough allowances for tied endings, a field in a slab or charge in r²SCAN's bands. They aren't statistical, and leave out the method's own error."}, "search": ["the learned potential PET-MAD, with D3's dispersion, relaxed 32 placings, and has a work of separation of 0.53 J/m² for this one", "InSe ends, before relaxing and in one cell of its face, in Se, In at 1.3 Å", "KLuS₂(0001) is made neutral by a partly filled outer plane, and ends, before relaxing and in 2 cells of its face, in K, S₂ at 2.2 Å"], "other_endings": [], "bonding": "shortest distance across 3.50 Å (K–Se, the film's atom first); contacts within 1.17 times their covalent radii and 0.7 Å of both atoms' shortest: K–Se 10.7 per nm² at 3.50–3.55 Å", "structure": {"cell_A": [[4.022, 0.0, 0.0], [0.0, 6.966, 0.0], [0.0, 0.0, 60.48]], "symbols": "Se In In Se Se In In Se Se In In Se Se In In Se Se In In Se Se In In Se K S S Lu Lu S S K K S S Lu Lu S S K K S S Lu Lu S S K", "substrate_atoms": 24, "positions_from_the_learned_potential_A": [[2.02, 3.49, 7.45], [0.0, 2.33, 8.73], [4.02, 2.32, 11.52], [4.02, 0.0, 12.79], [4.02, 2.32, 15.9], [2.01, 1.16, 17.17], [2.01, 1.16, 19.95], [4.02, 2.32, 21.23], [2.01, 1.16, 24.33], [4.02, 6.96, 25.58], [2.02, 3.5, 28.37], [2.02, 1.16, 29.67], [0.0, 0.01, 7.45], [2.02, 5.81, 8.73], [2.01, 5.81, 11.52], [2.01, 3.48, 12.79], [2.01, 5.81, 15.9], [0.0, 4.64, 17.17], [4.02, 4.64, 19.95], [2.01, 5.81, 21.23], [4.02, 4.64, 24.33], [2.01, 3.49, 25.58], [0.01, 6.93, 28.38], [0.01, 4.63, 29.71], [0.01, 2.28, 53.03], [0.01, 4.58, 51.17], [2.02, 1.1, 51.19], [0.01, 6.88, 49.77], [2.02, 3.44, 49.74], [0.01, 2.24, 48.33], [2.02, 5.75, 48.33], [2.02, 1.1, 46.22], [0.01, 4.58, 46.22], [2.02, 3.42, 44.06], [0.01, 6.9, 44.06], [2.02, 5.74, 42.65], [0.01, 2.26, 42.65], [2.02, 1.1, 41.23], [0.01, 4.58, 41.23], [0.01, 6.9, 39.08], [2.02, 3.42, 39.08], [0.01, 2.27, 37.03], [2.02, 5.73, 37.02], [0.01, 4.6, 35.54], [2.02, 1.08, 35.58], [0.01, 6.91, 34.19], [2.02, 3.41, 34.17], [0.01, 2.25, 32.21]], "relaxed_positions_A": [[2.02, 3.49, 7.45], [0.0, 2.33, 8.73], [4.02, 2.32, 11.52], [4.02, 0.0, 12.79], [4.02, 2.32, 15.9], [2.01, 1.16, 17.17], [2.01, 1.16, 19.95], [4.02, 2.32, 21.23], [2.01, 1.16, 24.33], [4.02, 6.96, 25.59], [2.01, 3.52, 28.37], [2.02, 1.17, 29.63], [0.0, 0.01, 7.45], [2.02, 5.81, 8.73], [2.01, 5.81, 11.52], [2.01, 3.48, 12.79], [2.01, 5.81, 15.9], [0.0, 4.64, 17.17], [4.02, 4.64, 19.95], [2.01, 5.81, 21.23], [4.02, 4.64, 24.33], [2.01, 3.49, 25.59], [0.0, 6.94, 28.37], [0.0, 4.65, 29.68], [0.01, 2.28, 53.07], [0.01, 4.58, 51.21], [2.02, 1.1, 51.24], [0.01, 6.88, 49.82], [2.02, 3.44, 49.78], [0.01, 2.24, 48.37], [2.02, 5.75, 48.37], [2.02, 1.1, 46.26], [0.01, 4.58, 46.26], [2.02, 3.42, 44.11], [0.01, 6.9, 44.11], [2.02, 5.74, 42.69], [0.01, 2.26, 42.69], [2.02, 1.1, 41.28], [0.01, 4.58, 41.28], [0.01, 6.9, 39.13], [2.02, 3.42, 39.13], [0.01, 2.27, 36.98], [2.02, 5.73, 36.98], [0.01, 4.61, 35.54], [2.02, 1.07, 35.58], [0.01, 6.9, 34.17], [2.02, 3.42, 34.16], [0.01, 2.24, 32.29]], "largest_force_eV_per_A": 0.005}, "notes_on_the_results": {"warnings": ["The slab of InSe carries a field, by which its levels are put 0.13 eV lower at the interface than in its middle. The values are less sure for that.", "In the slab of KLuS₂, the elements' potentials have shifted from the bulk's by amounts that differ by 0.27 eV, and their mean places its edges.", "In r²SCAN's narrower gaps the two crystals' bands overlap, so charge that passes between them may make the offsets too small."]}, "run_times": ["structure search with the learned potential PET-MAD and D3 (48 atoms): 75 s on 16 vCPUs (AMD EPYC).", "r²SCAN+rVV10 potentials and edges of a bulk crystal in our DFT code (4 atoms): 8 s on 16 vCPUs (Intel Xeon).", "HSE06 band edges of a bulk crystal in our DFT code (4 atoms): 13 s on 16 vCPUs (AMD EPYC).", "r²SCAN+rVV10 potentials and edges of a bulk crystal in our DFT code (4 atoms): 3 s on 16 vCPUs (AMD EPYC).", "HSE06 band edges of a bulk crystal in our DFT code (4 atoms): 24 s on 16 vCPUs (AMD EPYC).", "r²SCAN+rVV10 relaxation of a slab in our DFT code, 2 runs (24 to 48 atoms): 31 to 314 s each on 16 vCPUs (AMD EPYC).", "r²SCAN+rVV10 single point of a slab in our DFT code, 2 runs (24 to 48 atoms): 30 to 260 s each on 16 vCPUs (AMD EPYC).", "r²SCAN+rVV10 relaxation of a slab in our DFT code (24 atoms): 13 s on 16 vCPUs (AMD EPYC).", "r²SCAN+rVV10 single point of a slab in our DFT code (24 atoms): 23 s on 16 vCPUs (AMD EPYC)."]}